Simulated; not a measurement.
{"series": "Thermal ALD on Al₃Sc(111) from Sc(MeCp)3", "what_changes": "the co-reactant", "about": "These values are gathered from the members' own records, and the series may have further members that aren't given here. A pair of members is compared in the methods that have both. The methods disagree on it if two put it in opposite orders, each by more than any stated margin, and it's otherwise too close to tell if one is within that margin. Signs are counted likewise. A percentage is null where the mean size is within the margin. Agreement between methods doesn't show that they're right.", "quantities": [{"quantity": "the width of the film's window of self-limited growth up to 400 °C, in K (25 for each temperature in it)", "methods_and_checks": ["Our own mean-field simulations of thermal ALD on one face of the film, every 25 °C from 50 to 650 °C, with rate constants from plane-wave DFT: rev-vdW-DF2's structures and vibrations, and each functional's single points. Doses are 10 Pa of the precursor for 2 s and 100 Pa of each co-reactant for 10 s. optB88-vdW is close kin to rev-vdW-DF2, and RPBE has no dispersion, which can give a molecule a false barrier to landing. The model has only the film's own surface and buries free carbon only where a quantity says so, so it can miss the decomposition that ends a real window. It assumes that by-products never return, so that an uphill cycle can run, that a dose of Si or B limits itself, and that just one layer of a compound film can react in a cycle, and mixes freely. It also assumes that H and a co-reactant's own species don't crowd the precursor's, though in DFT's layers they do. Many windows rest on that, so a note gives rev-vdW-DF2's value with shared crowding where it differs. Each cycle has its own list of steps, whose choice can change a carbon-bearing precursor's growth hundreds of times, and decide whether there is any. A full layer can jam, since a step's products need their whole size in it, which can give a false lack of growth. Growth can be very sensitive to those sizes: making one residue 7% smaller cut one cycle's a hundredfold, and giving fragments that differ only in H their own sizes, in place of one, moved some onsets by over 200 K, in several functionals alike. Growth counts as the film's where it's near its composition, the precursor doesn't go on depositing with its residues, and no one foreign solid stays favoured, with over one atom a nm² of its foreign elements on the face, through all the doses (in unlimited growth, the precursor's) of the last cycle, or of most of the last ones where they swing. One usually is after some dose, so a real film may be impure. Growth doesn't count as self-limited where a longer dose of the precursor, or of a co-reactant with Al or Zn, was found to raise the deposit steeply, to several layers. All four functionals put every checked deposition from a halide, a carbonyl or RuO4 too far uphill, by about half of its enthalpy's mean size, so a lack of growth, or etching, may be false even where they agree. This model missed our pass mark against published processes (70% of each outcome right, and temperatures within 50 K, better than guessing their median and 75% in order). So did an earlier version, whose cases guided its changes. It ran at its own doses, on flat faces, and is fitted to no case, but wasn't built blind to any. Growth counted, self-limited or not, at any temperature that the paper tried, unless one foreign solid stayed favoured. The figures are rev-vdW-DF2's. Its new cases are too few for a pass. Of 6 processes that grew the metal, it grew it in 3, but all of those are just old cases with one more dose. In 6 that grew an oxide or a nitride, it grew no metal, but nothing else either. For 7 precursors, its temperatures of decomposition were a mean 219 K from the published ones (42% of the absolute temperature; +162 K with its sign), or 120 K (23%; +40 K) if their carbon can become graphite, against 85 K for guessing their median. Many of the published ones are only upper bounds, and one is disputed. On the old cases, which are no test of the changes, it grew the metal in 19 of the 24 that did (RPBE in 4, and rev-vdW-DF2 in 2 if every adsorbate crowds every other), and wrongly in 3 of the 11 that didn't. It was off by 78 K (16%; +58 K) in 18 lowest reported temperatures of growth, against 47 K for guessing, and by 267 K (50%; +255 K) in 8 of decomposition, or 126 K (24%; +37 K) with graphite, against 86 K. Temperatures outside 50 to 650 °C count as those ends, and without graphite 9 of the 15 precursors didn't decompose below 650 °C. Most of the processes that grew the metal burn the ligands of Ru, Rh or Ir, and none confirms the model's growth from a chloride, or of a silicide or an aluminide. The model also missed our pass mark on published processes for Co, Cu, Ni, Pt, W and four nitrides, with no silicide or aluminide among them. They were listed beforehand, but the model was then changed after runs on closely related cycles, and a few weren't calculated. In rev-vdW-DF2 it grew the metal in 13 of 15 that did (7 if every adsorbate crowds every other, and 4 in RPBE), though two of those were only a Cu precursor's own decomposition. The count stayed at 13 until more of nitrogen's steps were added, which made it 14, but that came after these results had been seen, so the gain is no test. It grew the metal in just 2 of 12 more that had been set aside as poorer tests. It grew a conducting nitride in 2 of 10 that did, and only from 450 °C. Of 28 that gave an oxide, another nitride or nothing, it wrongly grew the conductor in 11 (4 with that crowding), and nothing in 14. With O₂ or O₃ as the only co-reactant, all 12 processes of Co, Cu, Ni and W really gave oxides, but it gave the metal in 7. It was off by a mean 122 K (23% of the absolute temperature; +89 K with its sign) in 11 lowest reported temperatures of growth, most of all on the nitrides, against 79 K for guessing their median. In 11 temperatures of decomposition, many only bounds and none on Cu or Ni, it was off by 264 K (51%; +264 K), or 135 K (26%; +84 K) with graphite, against 66 K. Those figures count as 650 °C the 2 that didn't grow below that, and the 7 that didn't decompose (1 with graphite)."], "members": [{"member": "Al(C2H5)3", "note": "Any metal from the precursor by itself grows at this compound face's rates, though it would soon cover the face, so such growth may be false. As the precursor lands, a ligand already lets go of much of its hold on the metal, so its binding includes that, and its first barriers aren't those of the whole molecule. Whether a search finds such a form is partly chance, and can make similar precursors' binding differ by over 2 eV. The precursor's carbon has no sink in the model's main runs, so any that stays shuts the face, and limits the growth by assumption. A lack of deposition by the precursor alone, or a window's upper end, is therefore no sign that it's stable. In the other limit, if its carbon can also become graphite with no barrier, which may be too easy, the precursor alone first goes on depositing at 375 °C in rev-vdW-DF2. Only bare C atoms and chains become graphite, so any other fragments can jam the face, and delay that by over 100 K.", "rev-vdW-DF2": 0.0, "r²SCAN+rVV10": 0.0, "optB88-vdW": 0.0, "RPBE": 0.0}, {"member": "Al(CH3)2Cl and then H2", "note": "Any metal from the precursor by itself grows at this compound face's rates, though it would soon cover the face, so such growth may be false. As the precursor lands, a ligand already lets go of much of its hold on the metal, so its binding includes that, and its first barriers aren't those of the whole molecule. Whether a search finds such a form is partly chance, and can make similar precursors' binding differ by over 2 eV. The precursor's carbon has no sink in the model's main runs, so any that stays shuts the face, and limits the growth by assumption. A lack of deposition by the precursor alone, or a window's upper end, is therefore no sign that it's stable. In the other limit, if its carbon can also become graphite with no barrier, which may be too easy, the precursor alone first goes on depositing at 375 °C in rev-vdW-DF2. Only bare C atoms and chains become graphite, so any other fragments can jam the face, and delay that by over 100 K. ScCl3 leaves as fast as its vapour pressure in the model allows at 325 °C in optB88-vdW. That rate is an upper bound, and the pressure can be several powers of ten off, so any etching, onset or end of growth there is unsure. Up to 400 °C the film is etched as ScCl3 in only some functionals (250 to 275 °C in RPBE), so that may be their error. At 250 °C that gas's vapour pressure is about 1e-7 Pa in rev-vdW-DF2, 1e-9 Pa in r²SCAN+rVV10, 1e-9 Pa in optB88-vdW and 1e5 Pa in RPBE.", "rev-vdW-DF2": 0.0, "r²SCAN+rVV10": 0.0, "optB88-vdW": 0.0, "RPBE": 0.0}, {"member": "Al(CH3)3", "note": "Any metal from the precursor by itself grows at this compound face's rates, though it would soon cover the face, so such growth may be false. As the precursor lands, a ligand already lets go of much of its hold on the metal, so its binding includes that, and its first barriers aren't those of the whole molecule. Whether a search finds such a form is partly chance, and can make similar precursors' binding differ by over 2 eV. The precursor's carbon has no sink in the model's main runs, so any that stays shuts the face, and limits the growth by assumption. A lack of deposition by the precursor alone, or a window's upper end, is therefore no sign that it's stable. In the other limit, if its carbon can also become graphite with no barrier, which may be too easy, the precursor alone first goes on depositing at 375 °C in rev-vdW-DF2. Only bare C atoms and chains become graphite, so any other fragments can jam the face, and delay that by over 100 K.", "rev-vdW-DF2": 0.0, "r²SCAN+rVV10": 0.0, "optB88-vdW": 0.0, "RPBE": 0.0}, {"member": "Al(CH3)3 and then H2", "note": "Any metal from the precursor by itself grows at this compound face's rates, though it would soon cover the face, so such growth may be false. As the precursor lands, a ligand already lets go of much of its hold on the metal, so its binding includes that, and its first barriers aren't those of the whole molecule. Whether a search finds such a form is partly chance, and can make similar precursors' binding differ by over 2 eV. The precursor's carbon has no sink in the model's main runs, so any that stays shuts the face, and limits the growth by assumption. A lack of deposition by the precursor alone, or a window's upper end, is therefore no sign that it's stable. In the other limit, if its carbon can also become graphite with no barrier, which may be too easy, the precursor alone first goes on depositing at 375 °C in rev-vdW-DF2. Only bare C atoms and chains become graphite, so any other fragments can jam the face, and delay that by over 100 K.", "rev-vdW-DF2": 0.0, "r²SCAN+rVV10": 0.0, "optB88-vdW": 0.0, "RPBE": 0.0}, {"member": "Al(CH3CH(CH2)CH3)3", "note": "Any metal from the precursor by itself grows at this compound face's rates, though it would soon cover the face, so such growth may be false. As the precursor lands, a ligand already lets go of much of its hold on the metal, so its binding includes that, and its first barriers aren't those of the whole molecule. Whether a search finds such a form is partly chance, and can make similar precursors' binding differ by over 2 eV. The precursor's carbon has no sink in the model's main runs, so any that stays shuts the face, and limits the growth by assumption. A lack of deposition by the precursor alone, or a window's upper end, is therefore no sign that it's stable. In the other limit, if its carbon can also become graphite with no barrier, which may be too easy, the precursor alone first goes on depositing at 375 °C in rev-vdW-DF2. Only bare C atoms and chains become graphite, so any other fragments can jam the face, and delay that by over 100 K.", "rev-vdW-DF2": 0.0, "r²SCAN+rVV10": 0.0, "optB88-vdW": 0.0, "RPBE": 0.0}, {"member": "Al(N(CH3)2)3 and then H2", "note": "Any metal from the precursor by itself grows at this compound face's rates, though it would soon cover the face, so such growth may be false. As the precursor lands, a ligand already lets go of much of its hold on the metal, so its binding includes that, and its first barriers aren't those of the whole molecule. Whether a search finds such a form is partly chance, and can make similar precursors' binding differ by over 2 eV. The precursor's carbon has no sink in the model's main runs, so any that stays shuts the face, and limits the growth by assumption. A lack of deposition by the precursor alone, or a window's upper end, is therefore no sign that it's stable. In the other limit, if its carbon can also become graphite with no barrier, which may be too easy, the precursor alone first goes on depositing at 375 °C in rev-vdW-DF2. Only bare C atoms and chains become graphite, so any other fragments can jam the face, and delay that by over 100 K. Growth counts as self-limited at 550 to 575 and 625 °C in rev-vdW-DF2; 650 °C in r²SCAN+rVV10; 625 to 650 °C in optB88-vdW, but may not be saturated, since at up to 100 K less the deposit rises steeply with a longer dose. Near or below the simulated amounts of C* and N*, DFT's layers rebuild the face or react, so their saturation is unsure, and a real face may go on reacting.", "rev-vdW-DF2": 0.0, "r²SCAN+rVV10": 0.0, "optB88-vdW": 0.0, "RPBE": 0.0}, {"member": "AlCl3 and then H2", "note": "Any metal from the precursor by itself grows at this compound face's rates, though it would soon cover the face, so such growth may be false. As the precursor lands, a ligand already lets go of much of its hold on the metal, so its binding includes that, and its first barriers aren't those of the whole molecule. Whether a search finds such a form is partly chance, and can make similar precursors' binding differ by over 2 eV. The precursor's carbon has no sink in the model's main runs, so any that stays shuts the face, and limits the growth by assumption. A lack of deposition by the precursor alone, or a window's upper end, is therefore no sign that it's stable. In the other limit, if its carbon can also become graphite with no barrier, which may be too easy, the precursor alone first goes on depositing at 375 °C in rev-vdW-DF2. Only bare C atoms and chains become graphite, so any other fragments can jam the face, and delay that by over 100 K. ScCl3 leaves as fast as its vapour pressure in the model allows at 275 to 325 °C in rev-vdW-DF2; 325 to 375 °C in optB88-vdW. That rate is an upper bound, and the pressure can be several powers of ten off, so any etching, onset or end of growth there is unsure. In rev-vdW-DF2 at 325 to 400 °C a dose converts or removes nearly all of the main solid in the one layer within reach, so with a deeper reach it might go on. Near or below the simulated amounts of Cl*, DFT's layers rebuild the face or react, so their saturation is unsure, and a real face may go on reacting.", "rev-vdW-DF2": 0.0, "r²SCAN+rVV10": 0.0, "optB88-vdW": 0.0, "RPBE": 0.0}, {"member": "AlH(CH3)2", "note": "Any metal from the precursor by itself grows at this compound face's rates, though it would soon cover the face, so such growth may be false. As the precursor lands, a ligand already lets go of much of its hold on the metal, so its binding includes that, and its first barriers aren't those of the whole molecule. Whether a search finds such a form is partly chance, and can make similar precursors' binding differ by over 2 eV. The precursor's carbon has no sink in the model's main runs, so any that stays shuts the face, and limits the growth by assumption. A lack of deposition by the precursor alone, or a window's upper end, is therefore no sign that it's stable. In the other limit, if its carbon can also become graphite with no barrier, which may be too easy, the precursor alone first goes on depositing at 375 °C in rev-vdW-DF2. Only bare C atoms and chains become graphite, so any other fragments can jam the face, and delay that by over 100 K.", "rev-vdW-DF2": 0.0, "r²SCAN+rVV10": 0.0, "optB88-vdW": 0.0, "RPBE": 0.0}, {"member": "AlH3(N(CH3)3)", "note": "Any metal from the precursor by itself grows at this compound face's rates, though it would soon cover the face, so such growth may be false. As the precursor lands, a ligand already lets go of much of its hold on the metal, so its binding includes that, and its first barriers aren't those of the whole molecule. Whether a search finds such a form is partly chance, and can make similar precursors' binding differ by over 2 eV. The precursor's carbon has no sink in the model's main runs, so any that stays shuts the face, and limits the growth by assumption. A lack of deposition by the precursor alone, or a window's upper end, is therefore no sign that it's stable. In the other limit, if its carbon can also become graphite with no barrier, which may be too easy, the precursor alone first goes on depositing at 375 °C in rev-vdW-DF2. Only bare C atoms and chains become graphite, so any other fragments can jam the face, and delay that by over 100 K. Near or below the simulated amounts of N*, DFT's layers rebuild the face or react, so their saturation is unsure, and a real face may go on reacting.", "rev-vdW-DF2": 0.0, "r²SCAN+rVV10": 0.0, "optB88-vdW": 0.0, "RPBE": 0.0}, {"member": "AlI3 and then H2", "note": "Any metal from the precursor by itself grows at this compound face's rates, though it would soon cover the face, so such growth may be false. As the precursor lands, a ligand already lets go of much of its hold on the metal, so its binding includes that, and its first barriers aren't those of the whole molecule. Whether a search finds such a form is partly chance, and can make similar precursors' binding differ by over 2 eV. The precursor's carbon has no sink in the model's main runs, so any that stays shuts the face, and limits the growth by assumption. A lack of deposition by the precursor alone, or a window's upper end, is therefore no sign that it's stable. In the other limit, if its carbon can also become graphite with no barrier, which may be too easy, the precursor alone first goes on depositing at 375 °C in rev-vdW-DF2. Only bare C atoms and chains become graphite, so any other fragments can jam the face, and delay that by over 100 K. ScI3 leaves as fast as its vapour pressure in the model allows at 250 to 300 °C in rev-vdW-DF2; 300 to 375 °C in optB88-vdW. That rate is an upper bound, and the pressure can be several powers of ten off, so any etching, onset or end of growth there is unsure. In rev-vdW-DF2 at 325 to 400 °C a dose converts or removes nearly all of the main solid in the one layer within reach, so with a deeper reach it might go on.", "rev-vdW-DF2": 0.0, "r²SCAN+rVV10": 0.0, "optB88-vdW": 0.0, "RPBE": 0.0}], "agreement": {"margin": 25.0, "all methods but RPBE": {"on_each_member's_sign": {"agree": 0, "disagree": 0, "too_close_to_tell": 10}, "on_each_pair's_order": {"agree": 0, "disagree": 0, "too_close_to_tell": 45}}, "all methods": {"on_each_member's_sign": {"agree": 0, "disagree": 0, "too_close_to_tell": 10}, "on_each_pair's_order": {"agree": 0, "disagree": 0, "too_close_to_tell": 45}}, "r²SCAN+rVV10 against rev-vdW-DF2": {"on_each_member's_sign": {"agree": 0, "disagree": 0, "too_close_to_tell": 10}, "on_each_pair's_order": {"agree": 0, "disagree": 0, "too_close_to_tell": 45}, "mean_difference": 0.0, "mean_absolute_difference_as_percent_of_the_mean_size": null, "mean_absolute_difference_in_changes_between_members_as_percent_of_their_mean_size": null}, "optB88-vdW against rev-vdW-DF2": {"on_each_member's_sign": {"agree": 0, "disagree": 0, "too_close_to_tell": 10}, "on_each_pair's_order": {"agree": 0, "disagree": 0, "too_close_to_tell": 45}, "mean_difference": 0.0, "mean_absolute_difference_as_percent_of_the_mean_size": null, "mean_absolute_difference_in_changes_between_members_as_percent_of_their_mean_size": null}, "RPBE against rev-vdW-DF2": {"on_each_member's_sign": {"agree": 0, "disagree": 0, "too_close_to_tell": 10}, "on_each_pair's_order": {"agree": 0, "disagree": 0, "too_close_to_tell": 45}, "mean_difference": 0.0, "mean_absolute_difference_as_percent_of_the_mean_size": null, "mean_absolute_difference_in_changes_between_members_as_percent_of_their_mean_size": null}}}]}